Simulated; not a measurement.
{"formula": "Mn3Cr9S16", "space_group": "R3m", "property": "Bader charges", "method": {"name": "r²SCAN, with Bader's analysis of the density", "program": "our DFT code", "known_error": "In our tests on over 100 crystals, our DFT code's and VASP's mean charges of an element differed by 0.01 e in the median, and by about 0.3 e at most, in perchlorates, where our DFT code's match a calculation with all the electrons."}, "notes": ["Sites are numbered by element in the order of the structure's list, and are given only where an element's atoms differ by 0.05 e or more.", "A Bader charge is not an oxidation state: in a salt it's usually smaller, and in an alloy it also counts how the atoms share the space.", "Our own script averages the atoms' charges, and gives any maximum of the density on a bond between two like atoms of a non-metal or metalloid to those atoms.", "Electrons between the atoms, as in an electride, count as an atom's unless the density has a maximum there.", "The remaining notes are on the crystal's structure and ground state.", "Without a U, r²SCAN can turn an insulating sulfide or selenide with moments into a metal, as r²SCAN did GaV₄S₈ in our tests, though most such metals had no gap in HSE06 either.", "r²SCAN can give a metal moments that are too large, or that the real one lacks, and can choose the wrong order."], "caution": "The crystal's structure or ground state is in some doubt; see the notes after the results.", "structure": {"cell": {"a": 7.168, "c": 34.781}, "sites": [["Mn", "3a", 0, 0, 0], ["Mn", "3a", 0, 0, 0.1244], ["Mn", "3a", 0, 0, 0.4998], ["Cr", "3a", 0, 0, 0.3116], ["Cr", "3a", 0, 0, 0.6245], ["Cr", "3a", 0, 0, 0.8125], ["Cr", "9b", 0.1664, 0.8336, 0.3949], ["Cr", "9b", 0.1663, 0.8337, 0.8958], ["S", "3a", 0, 0, 0.1929], ["S", "3a", 0, 0, 0.4312], ["S", "3a", 0, 0, 0.6916], ["S", "3a", 0, 0, 0.932], ["S", "9b", 0.1515, 0.8485, 0.7684], ["S", "9b", 0.1527, 0.8473, 0.2691], ["S", "9b", 0.1812, 0.8188, 0.022], ["S", "9b", 0.1815, 0.8185, 0.5225]], "relaxed_in": "r²SCAN", "starting_structure": "a guess, made by putting other elements into another crystal's structure, and relaxing or resizing it with learned potentials"}, "values": {"mean_charges_e": {"Mn": 1.25, "Cr": 1.4, "S": -1.02}, "charges_of_unlike_sites_e": {"Cr1": 1.41, "Cr2": 1.24, "Cr3": 1.43, "Cr4": 1.42, "Cr5": 1.42}, "mean_basin_volumes_Å3": {"Mn": 13.9, "Cr": 10.2, "S": 23.9}}, "ground_state": {"method": "r²SCAN", "program": "our DFT code", "energy_above_hull_meV_per_atom": 13, "magnetic_order": "ferrimagnetic", "kind_of_order_is_decided_in_this_method": false}, "notes_on_the_results": {"notes": ["The remaining notes are on the crystal's structure and ground state.", "The magnetic order is undecided, since the lowest states are too close to rank with confidence.", "The Cr ions lie on a symmetry axis and, by a rough count from the net moment, may have their d level partly filled, and no run started from a Jahn–Teller distortion that alternates from ion to ion. So r²SCAN could have missed a gap that needs such a distortion, or an order of the orbitals or charges.", "The ground state's Fermi level lies about 0.3 eV below a gap of about 0.6 eV, with 1 hole between them for every 28 atoms."]}, "run_times": {"this_property": ["Our DFT code, r²SCAN single point with Bader charges (28 atoms, 196 k-points, spin-polarised): 2.4 min on 16 vCPUs (AMD EPYC)."]}}